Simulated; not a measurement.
{"material": "I-4 Ni₃P(100) on P-4m2 AlInAs₂(100) [zincblende (110)]", "family": "metals on semiconductors and insulators", "design": {"substrate": "AlInAs2", "film": "Ni3P", "fit": 1}, "method": "One abrupt interface between two stoichiometric slabs in vacuum, at 0 K, with the film strained to the substrate. Indices are on the axes of each space group's standard setting. Each crystal was relaxed beforehand in r²SCAN+rVV10 in VASP. The learned potential PET-MAD ranked its faces and endings, and with D3 chose the arrangement, and but for magnetic metals and some other magnets set the film's thinning and inner displacements and each slab's far face, which DFT holds as they are. r²SCAN+rVV10 in our DFT code (PAW, 480 eV, dipole correction) relaxed up to 6 Å on each side of the interface, and the same atoms of each slab alone, for up to three pairs of endings. The values are those of the pair with the highest work of separation less the cost of its two cuts, which is the potential's less what the bare slabs gain in DFT. Band edges are those of the unstrained bulk crystals in HSE06, plus any spin–orbit shift from r²SCAN in VASP, lined up by the atoms' potentials in each slab's middle, and followed to the interface along any field there.", "check_against_measurements": {"summary": "The barriers were compared with published measurements on 249 pairs, whatever face was measured and with a pair's two barriers related by its measured gap, and were 0.45 eV off for electrons and 0.53 for holes (root mean square), with the largest misses on wide gaps. Their differences between two substrates under one metal beat predicting none, though for electrons only narrowly without the gaps of over 5 eV, but those between two metals on one substrate didn't: they were 0.44 eV off against 0.38, though 70% of those measured at 0.2 eV or more had the right sign. The works were compared with those of 62 pairs, mostly from liquid drops on ceramics or glass and then raised by 28% (the median by which the solid metals' calculated surface energies exceed their liquids' measured surface tensions), and were 0.76 J/m² too high on average, most of all on nitrides, SiC and diamond, and their differences were worse than predicting none (1.04 against 0.54 J/m²). The dipole is unchecked. Where two metals' barriers were calculated to differ by 0.65 eV or more, the measured difference was typically a third of that, so a ranking of metals is the calculation's, and may not hold in real contacts. The 25 electron barriers that were calculated at 0.6 eV or less, with 1.5 eV or more for holes, were 0.5 eV too low on average. About a fifth of the library was added after this comparison: most of its magnets, ordered alloys and semimetals, every crystal of over 24 atoms, and those with Pr, Nd or a noble gas. Eleven electron barriers with those metals, seven of them Cr's, were then 0.77 eV off, or 0.43 without Cr on BN, which was 2.2 eV too low. Three more were stopped unfinished.", "properties": {"electron barrier": {"bar": "missed, with an error in a change of substrate of 0.63 eV, against a bar of 0.40 and 1.31 for predicting no change", "least_change_taken_as_resolved": "0.65 eV"}, "hole barrier": {"bar": "missed, with an error in a change of substrate of 0.80 eV, against a bar of 0.40 and 1.71 for predicting no change", "least_change_taken_as_resolved": "0.8 eV"}}, "failed": {"a barrier's change between two metals on one substrate": "an error of 0.44 eV, against a bar of 0.40 and 0.38 for predicting no change", "work of separation": "an error in a change of 1.04 J/m², against a bar of 0.45 and 0.54 for predicting no change"}}, "known_limit": "Against measurements of liquid metals on crystals with a gap, this method's works of separation did worse than predicting no change. They are those of ideal, clean faces, and can be many times the measured ones, above all on diamond, SiC and nitrides.", "warnings": ["Under this face, AlInAs₂'s ordered cell has planes with unlike shares of In and Al, where a random alloy's are alike. So its bare levels and the values belong to this ordering and ending, and needn't be the alloy's.", "AlInAs₂ is a small ordered cell, which stands for a crystal whose mixed atoms are usually disordered. Its gap and band edges may differ from a random one's by a few tenths of an eV.", "Nothing tests how far the two crystals would react in time, or whether this interface could be grown. Other faces, endings or oxygen contents can give very different values."], "substrate": {"formula": "AlInAs2", "space_group": "P-4m2", "lattice_lengths_A": [4.14, 4.14, 5.898], "face": "(100)", "cells_in_the_ending": 1, "outer_planes_before_relaxing": "AlAs, InAs at 2.1 Å", "on_the_relaxed_bare_face": "each element's outermost atom lies at a depth of 0.0 Å for As, 0.8 Å for Al and 2.2 Å for In", "hse06_gap_eV": 1.4, "r2scan_rvv10_gap_without_spin_orbit_coupling_eV": 1.22, "spin_orbit_coupling_included": true, "bare_ionisation_energy_eV": 5.45, "bare_electron_affinity_eV": 4.05}, "film": {"formula": "Ni3P", "space_group": "I-4", "lattice_lengths_A": [8.844, 8.844, 4.317], "face": "(100)", "cells_in_the_ending": 1, "outer_planes_before_relaxing": "NiP, Ni at 0.4 Å, Ni₂ at 0.8 Å, Ni at 1.2 Å", "on_the_relaxed_bare_face": "each element's outermost atom lies at a depth of 0.0 Å for P and 0.1 Å for Ni", "note": "The lattice lengths are the unstrained crystal's, and the bare levels the strained film's.", "bare_work_function_eV": 4.89}, "fit": "2 cells of Ni₃P(100) on 3 of AlInAs₂(100), with [001] along [010], in 73.3 Å² and 168 atoms; the film is strained by +0.0% and −4.1% in the plane and +2.9% along its normal", "values": {"electron_barrier_eV": 0.59, "hole_barrier_eV": 0.8, "work_of_separation_J_per_m2": 1.79, "shortest_distance_across_A": 2.3, "interface_dipole_eV": 0.25}, "standard_errors": {"work_of_separation_J_per_m2": 0.04, "electron_barrier_eV": 0.05, "hole_barrier_eV": 0.05, "interface_dipole_eV": 0.09, "shortest_distance_across_A": 0.02}, "definitions": {"electron_barrier_eV": "The substrate's conduction edge less the Fermi level.", "hole_barrier_eV": "The Fermi level less the substrate's valence edge.", "work_of_separation_J_per_m2": "The energy to part the interface into two relaxed slabs, with the film still strained.", "shortest_distance_across_A": "The shortest distance between an atom of the substrate and one of the film.", "interface_dipole_eV": "How far joining raises the film's levels against the substrate's, from where a common vacuum level puts them.", "standard_errors": "Rough allowances for tied endings, a field in a slab, charge in r²SCAN's bands or a semimetal's gap on the k-mesh. They aren't statistical, and leave out the method's own error."}, "search": ["the learned potential PET-MAD, with D3's dispersion, relaxed 96 placings of 6 pairs of endings, and has a work of separation of 1.90 J/m² for this one", "AlInAs₂ ends, before relaxing and in one cell of its face, in AlAs, InAs at 2.1 Å", "Ni₃P ends, before relaxing and in one cell of its face, in NiP, Ni at 0.4 Å, Ni₂ at 0.8 Å, Ni at 1.2 Å", "AlInAs₂'s indices are on its ordered cell's axes, and its (100) is the (110) face of its parent zincblende"], "other_endings": ["in the same DFT with Ni₃P ending in Ni, NiP at 0.4 Å, Ni at 0.7 Å, NiP at 1.3 Å (the cut goes through a plane of Ni₂, and leaves it partly filled, with Ni), which ranks 0.02 J/m² behind: electron barrier 0.69 eV, hole barrier 0.71 eV, dipole +0.06 eV and work of separation 1.87 J/m², with a bare work function of 4.81 eV for Ni₃P and Ni–As nearest across (its joined cell's furthest atom, of Al, moved 1.25 Å; less sure, for a rearranged joined cell)", "in the same DFT with Ni₃P ending in Ni₂, NiP at 0.7 Å, NiP at 1.3 Å, Ni₂ at 1.9 Å (the cut goes through a plane of Ni₃, and leaves it partly filled, with Ni₂), which ranks 0.09 J/m² behind: electron barrier 0.53 eV, hole barrier 0.87 eV, dipole +0.15 eV and work of separation 1.80 J/m², with a bare work function of 4.73 eV for Ni₃P and Ni–As nearest across (its joined cell's furthest atom, of As, moved 0.63 Å)", "another pair of endings ties with the first, in this ranking or in the potential's alone, so its values could have come first"], "bonding": "shortest distance across 2.30 Å (Ni–Al, the film's atom first); contacts within 1.17 times their covalent radii and 0.7 Å of both atoms' shortest: Ni–Al 10.9 per nm² at 2.30–2.71 Å, Ni–As 10.9 per nm² at 2.36–2.64 Å, P–As 1.4 per nm² at 2.40 Å", "structure": {"cell_A": [[4.14, 0.0, 0.0], [0.0, 17.695, 0.0], [0.0, 0.0, 50.4]], "symbols": "In As Al As In As Al As In As Al As In As Al As In As Al As In As Al As In As Al As In As Al As In As Al As In As Al As In As Al As In As Al As In As Al As In As Al As In As Al As In As Al As In As Al As In As Al As Ni P Ni Ni Ni Ni P Ni Ni P Ni Ni Ni Ni P Ni Ni P Ni Ni Ni Ni P Ni Ni P Ni Ni Ni Ni P Ni Ni P Ni Ni Ni Ni P Ni Ni P Ni Ni Ni Ni P Ni Ni P Ni Ni Ni Ni P Ni Ni P Ni Ni Ni Ni P Ni Ni P Ni Ni Ni Ni P Ni Ni P Ni Ni Ni Ni P Ni Ni P Ni Ni Ni Ni P Ni Ni P Ni Ni Ni Ni P Ni", "substrate_atoms": 72, "positions_from_the_learned_potential_A": [[4.14, 17.25, 7.34], [2.07, 4.08, 6.68], [2.07, 2.95, 8.86], [0.0, 1.6, 8.93], [0.0, 17.68, 11.03], [2.07, 4.27, 10.99], [2.07, 2.95, 13.07], [0.0, 1.6, 13.07], [0.0, 0.0, 15.14], [2.07, 4.3, 15.14], [2.07, 2.95, 17.21], [0.0, 1.6, 17.21], [0.0, 0.0, 19.28], [2.07, 4.3, 19.28], [2.07, 2.95, 21.35], [0.0, 1.6, 21.35], [0.0, 0.0, 23.42], [2.07, 4.3, 23.42], [2.08, 2.99, 25.46], [0.01, 1.67, 25.46], [0.13, 17.64, 27.37], [2.05, 4.19, 27.6], [2.24, 2.48, 29.4], [0.16, 1.06, 29.76], [4.14, 5.46, 7.34], [2.07, 9.97, 6.68], [2.07, 8.85, 8.86], [0.0, 7.5, 8.93], [0.0, 5.88, 11.03], [2.07, 10.16, 10.99], [2.07, 8.85, 13.07], [0.0, 7.5, 13.07], [0.0, 5.9, 15.14], [2.07, 10.2, 15.14], [2.07, 8.85, 17.21], [0.0, 7.5, 17.21], [0.0, 5.9, 19.28], [2.07, 10.2, 19.28], [2.07, 8.85, 21.35], [0.0, 7.5, 21.35], [0.0, 5.9, 23.42], [2.07, 10.2, 23.42], [2.05, 8.8, 25.51], [4.12, 7.44, 25.59], [4.11, 5.85, 27.74], [2.03, 10.2, 27.62], [1.84, 9.63, 30.02], [4.05, 7.71, 29.76], [4.14, 11.36, 7.34], [2.07, 15.87, 6.68], [2.07, 14.74, 8.86], [0.0, 13.4, 8.93], [0.0, 11.78, 11.03], [2.07, 16.06, 10.99], [2.07, 14.75, 13.07], [0.0, 13.4, 13.07], [0.0, 11.8, 15.14], [2.07, 16.09, 15.14], [2.07, 14.75, 17.21], [0.0, 13.4, 17.21], [0.0, 11.8, 19.28], [2.07, 16.09, 19.28], [2.07, 14.75, 21.35], [0.0, 13.4, 21.35], [0.0, 11.8, 23.42], [2.07, 16.09, 23.42], [2.09, 14.71, 25.43], [0.01, 13.39, 25.46], [4.09, 11.77, 27.51], [2.19, 16.12, 27.41], [2.14, 15.28, 29.75], [4.13, 13.91, 29.12], [1.08, 14.73, 43.65], [3.15, 14.04, 43.72], [0.13, 1.95, 43.23], [2.12, 12.22, 43.06], [3.24, 16.14, 42.98], [2.09, 0.76, 42.61], [1.17, 16.47, 42.34], [0.07, 13.08, 42.04], [2.18, 14.47, 41.5], [3.17, 2.26, 41.51], [0.0, 0.22, 41.21], [1.11, 2.41, 40.75], [0.06, 15.36, 40.64], [2.12, 16.9, 40.35], [0.99, 13.48, 40.01], [3.06, 12.69, 39.86], [3.07, 1.46, 39.32], [0.99, 0.71, 39.2], [2.14, 15.0, 38.91], [4.14, 16.58, 38.6], [1.16, 11.78, 38.41], [0.01, 13.96, 38.07], [3.22, 11.94, 37.63], [2.12, 17.46, 37.59], [0.05, 1.16, 37.07], [1.15, 15.52, 37.03], [2.07, 13.49, 36.6], [3.23, 15.67, 36.24], [2.07, 2.0, 36.09], [0.06, 12.48, 35.74], [3.06, 0.17, 35.49], [1.0, 17.11, 35.35], [1.0, 14.76, 34.74], [3.06, 14.0, 34.6], [0.06, 1.69, 34.4], [2.11, 12.11, 34.03], [3.21, 16.21, 33.86], [2.07, 0.71, 33.5], [1.11, 16.38, 33.07], [0.08, 12.97, 33.07], [2.17, 14.46, 32.49], [3.22, 2.24, 32.51], [0.04, 0.3, 31.98], [1.16, 2.48, 31.65], [0.12, 15.37, 31.33], [2.22, 16.92, 31.33], [1.09, 13.21, 31.11], [3.15, 12.46, 30.8], [1.08, 5.88, 43.65], [3.15, 5.19, 43.72], [0.13, 10.8, 43.23], [2.12, 3.37, 43.06], [3.24, 7.3, 42.98], [2.09, 9.6, 42.61], [1.17, 7.63, 42.34], [0.07, 4.23, 42.04], [2.18, 5.62, 41.5], [3.17, 11.1, 41.51], [0.0, 9.06, 41.21], [1.11, 11.25, 40.75], [0.06, 6.51, 40.64], [2.12, 8.05, 40.35], [0.99, 4.63, 40.01], [3.06, 3.84, 39.86], [3.07, 10.31, 39.32], [0.99, 9.56, 39.2], [2.14, 6.15, 38.91], [4.14, 7.73, 38.6], [1.16, 2.93, 38.41], [0.01, 5.12, 38.07], [3.22, 3.1, 37.63], [2.12, 8.61, 37.59], [0.05, 10.0, 37.07], [1.15, 6.67, 37.03], [2.07, 4.65, 36.6], [3.22, 6.85, 36.29], [2.07, 10.88, 36.07], [0.07, 3.62, 35.78], [3.06, 9.04, 35.49], [1.0, 8.3, 35.36], [0.98, 5.94, 34.85], [3.06, 5.17, 34.7], [0.06, 10.54, 34.36], [2.11, 3.28, 34.11], [3.24, 7.38, 33.91], [2.07, 9.51, 33.46], [1.15, 7.53, 33.12], [0.11, 4.15, 33.21], [2.11, 5.56, 32.71], [3.27, 10.97, 32.43], [0.0, 8.99, 31.89], [1.2, 11.15, 31.68], [4.13, 6.33, 31.63], [2.06, 7.6, 31.08], [1.08, 4.6, 31.06], [3.13, 3.92, 31.06]], "relaxed_positions_A": [[4.14, 17.25, 7.34], [2.07, 4.08, 6.68], [2.07, 2.95, 8.86], [0.0, 1.6, 8.93], [0.0, 17.68, 11.03], [2.07, 4.27, 10.99], [2.07, 2.95, 13.07], [0.0, 1.6, 13.07], [0.0, 0.0, 15.14], [2.07, 4.3, 15.14], [2.07, 2.95, 17.21], [0.0, 1.6, 17.21], [0.0, 0.0, 19.28], [2.07, 4.3, 19.28], [2.07, 2.95, 21.35], [0.0, 1.6, 21.35], [0.0, 0.0, 23.42], [2.07, 4.3, 23.42], [2.07, 2.99, 25.47], [0.0, 1.66, 25.45], [0.13, 17.65, 27.39], [2.04, 4.22, 27.59], [2.24, 2.53, 29.42], [0.15, 1.11, 29.75], [4.14, 5.46, 7.34], [2.07, 9.97, 6.68], [2.07, 8.85, 8.86], [0.0, 7.5, 8.93], [0.0, 5.88, 11.03], [2.07, 10.16, 10.99], [2.07, 8.85, 13.07], [0.0, 7.5, 13.07], [0.0, 5.9, 15.14], [2.07, 10.2, 15.14], [2.07, 8.85, 17.21], [0.0, 7.5, 17.21], [0.0, 5.9, 19.28], [2.07, 10.2, 19.28], [2.07, 8.85, 21.35], [0.0, 7.5, 21.35], [0.0, 5.9, 23.42], [2.07, 10.2, 23.42], [2.04, 8.81, 25.52], [4.11, 7.44, 25.59], [4.1, 5.86, 27.77], [2.03, 10.21, 27.63], [1.76, 9.59, 30.02], [4.01, 7.74, 29.76], [4.14, 11.36, 7.34], [2.07, 15.87, 6.68], [2.07, 14.74, 8.86], [0.0, 13.4, 8.93], [0.0, 11.78, 11.03], [2.07, 16.06, 10.99], [2.07, 14.75, 13.07], [0.0, 13.4, 13.07], [0.0, 11.8, 15.14], [2.07, 16.09, 15.14], [2.07, 14.75, 17.21], [0.0, 13.4, 17.21], [0.0, 11.8, 19.28], [2.07, 16.09, 19.28], [2.07, 14.75, 21.35], [0.0, 13.4, 21.35], [0.0, 11.8, 23.42], [2.07, 16.09, 23.42], [2.09, 14.71, 25.44], [0.02, 13.39, 25.45], [4.1, 11.78, 27.5], [2.18, 16.13, 27.4], [2.12, 15.27, 29.72], [4.12, 13.9, 29.15], [1.08, 14.73, 43.7], [3.15, 14.03, 43.76], [0.13, 1.95, 43.28], [2.12, 12.22, 43.1], [3.24, 16.14, 43.02], [2.09, 0.75, 42.66], [1.17, 16.47, 42.39], [0.07, 13.07, 42.09], [2.18, 14.46, 41.55], [3.17, 2.26, 41.56], [0.0, 0.21, 41.26], [1.11, 2.4, 40.8], [0.06, 15.36, 40.68], [2.12, 16.9, 40.4], [0.99, 13.48, 40.06], [3.06, 12.68, 39.91], [3.07, 1.46, 39.37], [0.99, 0.71, 39.25], [2.14, 15.0, 38.96], [4.14, 16.58, 38.65], [1.16, 11.78, 38.46], [0.01, 13.96, 38.11], [3.22, 11.94, 37.68], [2.12, 17.45, 37.64], [0.05, 1.15, 37.12], [1.15, 15.51, 37.08], [2.07, 13.49, 36.64], [3.23, 15.68, 36.28], [2.07, 2.0, 36.13], [0.06, 12.49, 35.78], [3.07, 0.16, 35.52], [1.01, 17.11, 35.39], [1.01, 14.76, 34.76], [3.07, 13.99, 34.65], [0.08, 1.68, 34.42], [2.12, 12.11, 34.06], [3.23, 16.19, 33.88], [2.09, 0.69, 33.53], [1.12, 16.38, 33.1], [0.1, 12.95, 33.12], [2.2, 14.46, 32.51], [3.25, 2.22, 32.51], [0.06, 0.26, 31.95], [1.18, 2.5, 31.71], [0.14, 15.34, 31.36], [2.25, 16.88, 31.37], [1.1, 13.2, 31.16], [3.16, 12.48, 30.88], [1.08, 5.88, 43.7], [3.15, 5.19, 43.76], [0.13, 10.8, 43.28], [2.12, 3.37, 43.1], [3.24, 7.3, 43.02], [2.09, 9.6, 42.66], [1.17, 7.62, 42.39], [0.07, 4.23, 42.09], [2.18, 5.62, 41.55], [3.17, 11.1, 41.56], [0.0, 9.06, 41.26], [1.11, 11.25, 40.8], [0.06, 6.51, 40.68], [2.12, 8.05, 40.4], [0.99, 4.63, 40.06], [3.06, 3.84, 39.91], [3.07, 10.31, 39.37], [0.99, 9.56, 39.25], [2.14, 6.15, 38.96], [4.14, 7.73, 38.65], [1.16, 2.93, 38.46], [0.01, 5.12, 38.11], [3.22, 3.09, 37.68], [2.12, 8.61, 37.64], [0.05, 10.0, 37.12], [1.15, 6.67, 37.08], [2.07, 4.64, 36.64], [3.22, 6.84, 36.32], [2.07, 10.89, 36.11], [0.07, 3.62, 35.81], [3.05, 9.04, 35.52], [1.0, 8.3, 35.41], [0.97, 5.95, 34.88], [3.06, 5.16, 34.73], [0.06, 10.54, 34.41], [2.12, 3.25, 34.12], [3.24, 7.38, 33.94], [2.05, 9.51, 33.5], [1.15, 7.53, 33.14], [0.12, 4.15, 33.25], [2.1, 5.55, 32.74], [3.28, 10.95, 32.46], [-0.01, 8.94, 31.89], [1.2, 11.13, 31.7], [4.12, 6.32, 31.66], [2.05, 7.55, 31.07], [1.1, 4.61, 31.03], [3.15, 3.94, 31.12]], "largest_force_eV_per_A": 0.024}, "run_times": ["structure search with the learned potential PET-MAD and D3 (168 atoms): 510 s on 16 vCPUs (Intel Xeon).", "r²SCAN+rVV10 potentials and edges of a bulk crystal in our DFT code (4 atoms): 4 s on 16 vCPUs (AMD EPYC).", "HSE06 band edges of a bulk crystal in our DFT code (4 atoms): 7 s on 16 vCPUs (AMD EPYC).", "r²SCAN+rVV10 relaxation of a slab in our DFT code, 7 runs (72 to 168 atoms): 144 to 1,151 s each on 16 vCPUs (AMD EPYC, Intel Xeon).", "r²SCAN+rVV10 single point of a slab in our DFT code, 7 runs (72 to 168 atoms): 130 to 779 s each on 16 vCPUs (AMD EPYC, Intel Xeon)."]}